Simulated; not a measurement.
{"series": "Wet etching by OH⁻, with 2 further water molecules: Si–OSiH₃, with OH or CH₃ on the centre", "what_changes": "the number of CH₃ groups on the centre", "about": "These values are gathered from the members' own records, and the series may have further members that aren't given here. A pair of members is compared in the methods that have both. The methods disagree on it if two put it in opposite orders, each by more than any stated margin, and it's otherwise too close to tell if one is within that margin. Signs are counted likewise. A percentage is null where the mean size is within the margin. Agreement between methods doesn't show that they're right.", "quantities": [{"quantity": "the free-energy barrier at 25 °C, in kJ/mol, as the largest rise from the separate reactants, their complex or an intermediate", "methods_and_checks": ["Each cluster is a free molecule, whose name gives the bond that breaks after a dash, or as atoms 1 and 2 of its SMILES, and one step's rate isn't a film's etch rate. The functionals' values are def2-TZVPD single points by PySCF 2.15.1, in SMD water unless another continuum is named, on B3LYP-D4's structures, which a learned potential proposed, and with B3LYP-D4's vibrations. Any CCSD(T) is Psi4 1.11's DLPNO, with MP2's correction to the basis limit and ωB97M-V's solvation. The separate reactants are the cluster alone, and the etchant with its waters, each at 1 mol/L but for water, which is pure. Every method's barrier is along the path whose top is the lowest found by ωB97M-V, though it may start from a minimum beside that path, and every method's highest free energy is on that same path, which needn't be the lowest by the other methods. These calculations missed their check against measurements. ωB97M-V's barriers are 13 kJ/mol (17%) off on average for molecules in water, and order 49 of 53 clearly different pairs rightly, but its differences are about as far off as the measured ones are large. Against films' etch rates it's 27 kJ/mol (30%) off for Si, Ge and their compounds, and 44 (54%) too low for metals' oxides. It orders only 24 of 35 clear pairs of films rightly, and wrongly makes nitride faster than silica in dilute HF, and Ge slower than Si in H₂O₂.", "Water's own path also runs in such a bath, so a barrier above water's doesn't mean that this etchant slows the step."], "members": [{"member": "Si(OH)₃–OSiH₃", "note": "Associative.", "ωB97M-V": 49.3, "PBE0-D3(BJ)": 56.4, "r²SCAN-D4": 49.7, "LC-ωPBE-D3(BJ)": 53.6, "CCSD(T)": 52.9, "ωB97M-V in C-PCM": 44.2}, {"member": "Si(CH₃)(OH)₂–OSiH₃", "note": "Associative.", "ωB97M-V": 54.5, "PBE0-D3(BJ)": 60.1, "r²SCAN-D4": 54.1, "LC-ωPBE-D3(BJ)": 58.9, "CCSD(T)": 58.5, "ωB97M-V in C-PCM": 47.9}], "agreement": {"margin": 4.0, "all methods": {"on_each_member's_sign": {"agree": 2, "disagree": 0}, "on_each_pair's_order": {"agree": 0, "disagree": 0, "too_close_to_tell": 1}}, "PBE0-D3(BJ) against ωB97M-V": {"on_each_member's_sign": {"agree": 2, "disagree": 0}, "on_each_pair's_order": {"agree": 0, "disagree": 0, "too_close_to_tell": 1}, "mean_difference": 6.35, "mean_absolute_difference_as_percent_of_the_mean_size": 12.2, "mean_absolute_difference_in_changes_between_members_as_percent_of_their_mean_size": 28.8}, "r²SCAN-D4 against ωB97M-V": {"on_each_member's_sign": {"agree": 2, "disagree": 0}, "on_each_pair's_order": {"agree": 1, "disagree": 0}, "mean_difference": 0.0, "mean_absolute_difference_as_percent_of_the_mean_size": 0.8, "mean_absolute_difference_in_changes_between_members_as_percent_of_their_mean_size": 15.4}, "LC-ωPBE-D3(BJ) against ωB97M-V": {"on_each_member's_sign": {"agree": 2, "disagree": 0}, "on_each_pair's_order": {"agree": 1, "disagree": 0}, "mean_difference": 4.35, "mean_absolute_difference_as_percent_of_the_mean_size": 8.4, "mean_absolute_difference_in_changes_between_members_as_percent_of_their_mean_size": 1.9}, "CCSD(T) against ωB97M-V": {"on_each_member's_sign": {"agree": 2, "disagree": 0}, "on_each_pair's_order": {"agree": 1, "disagree": 0}, "mean_difference": 3.8, "mean_absolute_difference_as_percent_of_the_mean_size": 7.3, "mean_absolute_difference_in_changes_between_members_as_percent_of_their_mean_size": 7.7}, "ωB97M-V in C-PCM against ωB97M-V": {"on_each_member's_sign": {"agree": 2, "disagree": 0}, "on_each_pair's_order": {"agree": 0, "disagree": 0, "too_close_to_tell": 1}, "mean_difference": -5.85, "mean_absolute_difference_as_percent_of_the_mean_size": 11.3, "mean_absolute_difference_in_changes_between_members_as_percent_of_their_mean_size": 28.8}}}, {"quantity": "the path's highest free energy above the separate reactants at 25 °C, in kJ/mol", "methods_and_checks": ["Each cluster is a free molecule, whose name gives the bond that breaks after a dash, or as atoms 1 and 2 of its SMILES, and one step's rate isn't a film's etch rate. The functionals' values are def2-TZVPD single points by PySCF 2.15.1, in SMD water unless another continuum is named, on B3LYP-D4's structures, which a learned potential proposed, and with B3LYP-D4's vibrations. Any CCSD(T) is Psi4 1.11's DLPNO, with MP2's correction to the basis limit and ωB97M-V's solvation. The separate reactants are the cluster alone, and the etchant with its waters, each at 1 mol/L but for water, which is pure. Every method's barrier is along the path whose top is the lowest found by ωB97M-V, though it may start from a minimum beside that path, and every method's highest free energy is on that same path, which needn't be the lowest by the other methods. These calculations missed their check against measurements. ωB97M-V's barriers are 13 kJ/mol (17%) off on average for molecules in water, and order 49 of 53 clearly different pairs rightly, but its differences are about as far off as the measured ones are large. Against films' etch rates it's 27 kJ/mol (30%) off for Si, Ge and their compounds, and 44 (54%) too low for metals' oxides. It orders only 24 of 35 clear pairs of films rightly, and wrongly makes nitride faster than silica in dilute HF, and Ge slower than Si in H₂O₂.", "Water's own path also runs in such a bath, so a barrier above water's doesn't mean that this etchant slows the step."], "members": [{"member": "Si(OH)₃–OSiH₃", "ωB97M-V": 23.9, "PBE0-D3(BJ)": 28.9, "r²SCAN-D4": 21.1, "LC-ωPBE-D3(BJ)": 31.2, "CCSD(T)": 27.7, "ωB97M-V in C-PCM": 14.4}, {"member": "Si(CH₃)(OH)₂–OSiH₃", "ωB97M-V": 38.0, "PBE0-D3(BJ)": 41.5, "r²SCAN-D4": 33.3, "LC-ωPBE-D3(BJ)": 45.7, "CCSD(T)": 41.4, "ωB97M-V in C-PCM": 26.3}], "agreement": {"margin": 4.0, "all methods": {"on_each_member's_sign": {"agree": 2, "disagree": 0}, "on_each_pair's_order": {"agree": 1, "disagree": 0}}, "PBE0-D3(BJ) against ωB97M-V": {"on_each_member's_sign": {"agree": 2, "disagree": 0}, "on_each_pair's_order": {"agree": 1, "disagree": 0}, "mean_difference": 4.25, "mean_absolute_difference_as_percent_of_the_mean_size": 13.7, "mean_absolute_difference_in_changes_between_members_as_percent_of_their_mean_size": 10.6}, "r²SCAN-D4 against ωB97M-V": {"on_each_member's_sign": {"agree": 2, "disagree": 0}, "on_each_pair's_order": {"agree": 1, "disagree": 0}, "mean_difference": -3.75, "mean_absolute_difference_as_percent_of_the_mean_size": 12.1, "mean_absolute_difference_in_changes_between_members_as_percent_of_their_mean_size": 13.5}, "LC-ωPBE-D3(BJ) against ωB97M-V": {"on_each_member's_sign": {"agree": 2, "disagree": 0}, "on_each_pair's_order": {"agree": 1, "disagree": 0}, "mean_difference": 7.5, "mean_absolute_difference_as_percent_of_the_mean_size": 24.2, "mean_absolute_difference_in_changes_between_members_as_percent_of_their_mean_size": 2.8}, "CCSD(T) against ωB97M-V": {"on_each_member's_sign": {"agree": 2, "disagree": 0}, "on_each_pair's_order": {"agree": 1, "disagree": 0}, "mean_difference": 3.6, "mean_absolute_difference_as_percent_of_the_mean_size": 11.6, "mean_absolute_difference_in_changes_between_members_as_percent_of_their_mean_size": 2.8}, "ωB97M-V in C-PCM against ωB97M-V": {"on_each_member's_sign": {"agree": 2, "disagree": 0}, "on_each_pair's_order": {"agree": 1, "disagree": 0}, "mean_difference": -10.6, "mean_absolute_difference_as_percent_of_the_mean_size": 34.2, "mean_absolute_difference_in_changes_between_members_as_percent_of_their_mean_size": 15.6}}}]}